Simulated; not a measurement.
{"series": "Paramagnetic defects on a site of Ti in rutile TiO₂, at the charge 0", "what_changes": "what is there (a small v is a vacancy)", "about": "These values are gathered from the members' own records, and the series may have further members that aren't given here. A pair of members is compared in the methods that have both. The methods disagree on it if two put it in opposite orders, each by more than any stated margin, and it's otherwise too close to tell if one is within that margin. Signs are counted likewise. A percentage is null where the mean size is within the margin. Agreement between methods doesn't show that they're right.", "quantities": [{"quantity": "the principal hyperfine coupling of ¹⁷O, for the shell and along the axis where it's largest in HSE06, in MHz", "methods_and_checks": ["These are calculated by DFT in VASP, in HSE06, a dielectric-dependent PBE0, r²SCAN and PBEsol, all at HSE06's static structure, with no spin–orbit coupling. Even in the hybrids, a small isotropic part can be off by tens of per cent or more for that reason, as each record's tests on radicals show. Each cell has one k-point. For the same spin density a coupling goes as 1/S. Against measured couplings, HSE06's median error in size was 7% for nuclei other than transition-metal guests' own, which passed our check, and 39% for those, which missed it: d³ and d⁵ ions were too small, and the d⁷ and d⁸ ions of Co, Ni and Cu too large."], "members": [{"member": "Ag_Ti, S = 1/2", "HSE06": -145.0, "DD-PBE0": -133.0, "r²SCAN": -139.0, "PBEsol": -116.0}, {"member": "Al_Ti, S = 1/2", "HSE06": -314.0, "DD-PBE0": -285.0, "r²SCAN": -334.0, "PBEsol": -183.0}, {"member": "Co_Ti, S = 1/2", "note": "perhaps not the lowest state", "HSE06": -30.5, "DD-PBE0": -35.1, "r²SCAN": -39.0, "PBEsol": -31.0}, {"member": "Cr_Ti, S = 1", "note": "a core term was replaced from the other methods", "HSE06": 29.5, "DD-PBE0": 24.2, "r²SCAN": 26.4, "PBEsol": 18.2}, {"member": "Cu_Ti, S = 3/2", "note": "the PAW file's error in its metal's a is large; perhaps not the lowest state", "HSE06": -111.0, "DD-PBE0": -98.8, "r²SCAN": -118.0, "PBEsol": -55.0}, {"member": "Fe_Ti, S = 2", "HSE06": -23.0, "DD-PBE0": -22.1, "r²SCAN": -23.0, "PBEsol": -19.9}, {"member": "Ga_Ti, S = 1/2", "HSE06": -315.0, "DD-PBE0": -285.0, "r²SCAN": -332.0, "PBEsol": -175.0}, {"member": "Ir_Ti, S = 1/2", "note": "the PAW file's error in its metal's a is large", "HSE06": -28.9, "DD-PBE0": -27.8, "r²SCAN": -34.4, "PBEsol": -24.9}, {"member": "Mn_Ti, S = 3/2", "HSE06": 7.83, "DD-PBE0": 6.45, "r²SCAN": 4.8, "PBEsol": 5.6}, {"member": "Mo_Ti, S = 1", "HSE06": 7.37, "DD-PBE0": 7.17, "r²SCAN": 5.53, "PBEsol": 6.87}, {"member": "Os_Ti, S = 1", "note": "the PAW file's error in its metal's a is large", "HSE06": -10.2, "DD-PBE0": -9.93, "r²SCAN": -12.3, "PBEsol": -9.31}, {"member": "Re_Ti, S = 3/2", "note": "the PAW file's error in its metal's a is large", "HSE06": 5.19, "r²SCAN": 1.05, "PBEsol": 4.54}, {"member": "Rh_Ti, S = 1/2", "HSE06": -39.5, "DD-PBE0": -37.9, "r²SCAN": -44.2, "PBEsol": -32.2}, {"member": "Ru_Ti, S = 1", "HSE06": -11.1, "DD-PBE0": -11.1, "r²SCAN": -13.4, "PBEsol": -10.8}, {"member": "Ta_Ti, S = 1/2", "note": "the PAW file's error in its metal's a is large", "HSE06": 9.63, "DD-PBE0": 8.6, "r²SCAN": 6.11, "PBEsol": 5.78}, {"member": "Tc_Ti, S = 3/2", "HSE06": 5.02, "DD-PBE0": 4.79, "r²SCAN": 1.93, "PBEsol": 4.88}, {"member": "V_Ti, S = 1/2", "HSE06": 15.4, "DD-PBE0": 12.9, "r²SCAN": 16.6, "PBEsol": 9.97}, {"member": "W_Ti, S = 1", "note": "the PAW file's error in its metal's a is large", "HSE06": -5.7, "DD-PBE0": -5.34, "r²SCAN": -6.82, "PBEsol": -4.23}, {"member": "Y_Ti, S = 1/2", "HSE06": -311.0, "DD-PBE0": -282.0, "r²SCAN": -331.0, "PBEsol": -179.0}, {"member": "v_Ti, S = 1", "note": "perhaps not the lowest state", "HSE06": -95.4, "DD-PBE0": -81.4, "PBEsol": -61.9}]}, {"quantity": "the principal hyperfine coupling of ⁴⁷Ti, for the shell and along the axis where it's largest in HSE06, in MHz", "methods_and_checks": ["These are calculated by DFT in VASP, in HSE06, a dielectric-dependent PBE0, r²SCAN and PBEsol, all at HSE06's static structure, with no spin–orbit coupling. Even in the hybrids, a small isotropic part can be off by tens of per cent or more for that reason, as each record's tests on radicals show. Each cell has one k-point. For the same spin density a coupling goes as 1/S. Against measured couplings, HSE06's median error in size was 7% for nuclei other than transition-metal guests' own, which passed our check, and 39% for those, which missed it: d³ and d⁵ ions were too small, and the d⁷ and d⁸ ions of Co, Ni and Cu too large."], "members": [{"member": "Ag_Ti, S = 1/2", "HSE06": -1.53, "DD-PBE0": -1.41, "r²SCAN": -1.7, "PBEsol": -0.98}, {"member": "Al_Ti, S = 1/2", "HSE06": 3.1, "DD-PBE0": 2.71, "r²SCAN": 3.94, "PBEsol": 2.1}, {"member": "Co_Ti, S = 1/2", "note": "perhaps not the lowest state", "HSE06": 1.05, "DD-PBE0": 0.86, "r²SCAN": 1.19, "PBEsol": 0.68}, {"member": "Cr_Ti, S = 1", "note": "a core term was replaced from the other methods", "HSE06": -3.33, "DD-PBE0": -3.52, "r²SCAN": -3.8, "PBEsol": -3.89}, {"member": "Cu_Ti, S = 3/2", "note": "the PAW file's error in its metal's a is large; perhaps not the lowest state", "HSE06": 1.49, "DD-PBE0": 1.37, "r²SCAN": 1.92, "PBEsol": 1.18}, {"member": "Fe_Ti, S = 2", "HSE06": -2.53, "DD-PBE0": -2.69, "r²SCAN": -2.91, "PBEsol": -3.0}, {"member": "Ga_Ti, S = 1/2", "HSE06": 3.25, "DD-PBE0": 2.84, "r²SCAN": 4.21, "PBEsol": 2.08}, {"member": "Ir_Ti, S = 1/2", "note": "the PAW file's error in its metal's a is large", "HSE06": 0.72, "DD-PBE0": 0.85, "r²SCAN": 0.92, "PBEsol": 1.14}, {"member": "Mn_Ti, S = 3/2", "HSE06": -2.62, "DD-PBE0": -2.8, "r²SCAN": -3.0, "PBEsol": -3.17}, {"member": "Mo_Ti, S = 1", "HSE06": -2.99, "DD-PBE0": -3.04, "r²SCAN": -3.55, "PBEsol": -3.23}, {"member": "Os_Ti, S = 1", "note": "the PAW file's error in its metal's a is large", "HSE06": -1.13, "DD-PBE0": -1.1, "r²SCAN": -1.38, "PBEsol": -1.0}, {"member": "Re_Ti, S = 3/2", "note": "the PAW file's error in its metal's a is large", "HSE06": -2.4, "r²SCAN": -2.64, "PBEsol": -2.54}, {"member": "Rh_Ti, S = 1/2", "HSE06": 0.73, "DD-PBE0": 0.8, "r²SCAN": 1.07, "PBEsol": 1.01}, {"member": "Ru_Ti, S = 1", "HSE06": -0.95, "DD-PBE0": -0.96, "r²SCAN": -1.07, "PBEsol": -0.89}, {"member": "Ta_Ti, S = 1/2", "note": "the PAW file's error in its metal's a is large", "HSE06": 54.9, "DD-PBE0": 41.7, "r²SCAN": 24.4, "PBEsol": 24.2}, {"member": "Tc_Ti, S = 3/2", "HSE06": -2.79, "DD-PBE0": -2.9, "r²SCAN": -3.09, "PBEsol": -3.13}, {"member": "V_Ti, S = 1/2", "HSE06": -5.73, "DD-PBE0": -5.86, "r²SCAN": -6.23, "PBEsol": -5.58}, {"member": "W_Ti, S = 1", "note": "the PAW file's error in its metal's a is large", "HSE06": 30.1, "DD-PBE0": 23.4, "r²SCAN": 14.0, "PBEsol": 13.7}, {"member": "Y_Ti, S = 1/2", "HSE06": 3.44, "DD-PBE0": 2.98, "r²SCAN": 4.62, "PBEsol": 2.14}, {"member": "v_Ti, S = 1", "note": "perhaps not the lowest state", "HSE06": -1.68, "DD-PBE0": -1.73, "r²SCAN": -1.55, "PBEsol": -1.92}], "agreement": {"margin": 1.0, "all methods": {"on_each_member's_sign": {"agree": 14, "disagree": 0, "too_close_to_tell": 6}, "on_each_pair's_order": {"agree": 149, "disagree": 0, "too_close_to_tell": 41}}, "r²SCAN against HSE06": {"on_each_member's_sign": {"agree": 17, "disagree": 0, "too_close_to_tell": 3}, "on_each_pair's_order": {"agree": 155, "disagree": 0, "too_close_to_tell": 35}, "mean_difference": -2.29, "mean_absolute_difference_as_percent_of_the_mean_size": 42.9, "mean_absolute_difference_in_changes_between_members_as_percent_of_their_mean_size": 46.4}, "PBEsol against HSE06": {"on_each_member's_sign": {"agree": 14, "disagree": 0, "too_close_to_tell": 6}, "on_each_pair's_order": {"agree": 149, "disagree": 0, "too_close_to_tell": 41}, "mean_difference": -2.61, "mean_absolute_difference_as_percent_of_the_mean_size": 43.8, "mean_absolute_difference_in_changes_between_members_as_percent_of_their_mean_size": 46.3}, "DD-PBE0 against HSE06": {"on_each_member's_sign": {"agree": 15, "disagree": 0, "too_close_to_tell": 4}, "on_each_pair's_order": {"agree": 143, "disagree": 0, "too_close_to_tell": 28}, "mean_difference": -1.16, "mean_absolute_difference_as_percent_of_the_mean_size": 18.3, "mean_absolute_difference_in_changes_between_members_as_percent_of_their_mean_size": 19.3}}}]}